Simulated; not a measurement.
{"series": "Adsorption of the metal carbonyls on hydroxylated monoclinic ZrO₂(-111), with 4.5 bridging OH per nm²", "what_changes": "the metal", "about": "These values are gathered from the members' own records, and the series may have further members that aren't given here. A pair of members is compared in the methods that have both. The methods disagree on it if two put it in opposite orders, each by more than any stated margin, and it's otherwise too close to tell if one is within that margin. Signs are counted likewise. A percentage is null where the mean size is within the margin. Agreement between methods doesn't show that they're right.", "quantities": [{"quantity": "adsorption energy, in eV", "methods_and_checks": ["Plane-wave PAW DFT, with one adsorbate in a periodic slab's cell. A learned potential proposed the poses, r²SCAN+rVV10 relaxed the best, and the other functionals took its lowest structure, which they relaxed again on metals and left as it was elsewhere, so another form may be lower in them. Each value is for the lowest structure found in which the adsorbate stays whole, counted from the clean slab and the free adsorbate, and is negative for binding. A member that reacted in every start, or in effect in its lowest structure, is missing. Reactions weren't searched for and no barrier was calculated, so a member with no remark on a lower product may be only metastable too. Members can also differ in their cell, as each one's coverage shows, and unlike surfaces in their slab's thickness and in how fully they're ended."], "members": [{"member": "Cr(CO)6", "note": "0.8 per nm²; O bonded to the surface's Zr at 2.62 Å; its class is unchecked against measurements", "r²SCAN+rVV10": -0.72, "rev-vdW-DF2": -0.52, "RPBE-D3": -0.51, "HSE06-D3": -0.82, "ωB97M-V": -0.76}, {"member": "Mo(CO)6", "note": "0.8 per nm²; O bonded to the surface's Zr at 2.61 Å; its class is unchecked against measurements", "r²SCAN+rVV10": -0.72, "rev-vdW-DF2": -0.51, "RPBE-D3": -0.5, "HSE06-D3": -0.83, "ωB97M-V": -0.76}, {"member": "W(CO)6", "note": "0.8 per nm²; O bonded to the surface's Zr at 2.61 Å; its class is unchecked against measurements", "r²SCAN+rVV10": -0.73, "rev-vdW-DF2": -0.52, "RPBE-D3": -0.53, "HSE06-D3": -0.85, "ωB97M-V": -0.77}], "agreement": {"margin": 0.05, "all methods": {"on_each_member's_sign": {"agree": 3, "disagree": 0}, "on_each_pair's_order": {"agree": 0, "disagree": 0, "too_close_to_tell": 3}}, "rev-vdW-DF2 against r²SCAN+rVV10": {"on_each_member's_sign": {"agree": 3, "disagree": 0}, "on_each_pair's_order": {"agree": 0, "disagree": 0, "too_close_to_tell": 3}, "mean_difference": 0.207, "mean_absolute_difference_as_percent_of_the_mean_size": 28.6, "mean_absolute_difference_in_changes_between_members_as_percent_of_their_mean_size": null}, "RPBE-D3 against r²SCAN+rVV10": {"on_each_member's_sign": {"agree": 3, "disagree": 0}, "on_each_pair's_order": {"agree": 0, "disagree": 0, "too_close_to_tell": 3}, "mean_difference": 0.21, "mean_absolute_difference_as_percent_of_the_mean_size": 29.0, "mean_absolute_difference_in_changes_between_members_as_percent_of_their_mean_size": null}, "HSE06-D3 against r²SCAN+rVV10": {"on_each_member's_sign": {"agree": 3, "disagree": 0}, "on_each_pair's_order": {"agree": 0, "disagree": 0, "too_close_to_tell": 3}, "mean_difference": -0.11, "mean_absolute_difference_as_percent_of_the_mean_size": 15.2, "mean_absolute_difference_in_changes_between_members_as_percent_of_their_mean_size": null}, "ωB97M-V against r²SCAN+rVV10": {"on_each_member's_sign": {"agree": 3, "disagree": 0}, "on_each_pair's_order": {"agree": 0, "disagree": 0, "too_close_to_tell": 3}, "mean_difference": -0.04, "mean_absolute_difference_as_percent_of_the_mean_size": 5.5, "mean_absolute_difference_in_changes_between_members_as_percent_of_their_mean_size": null}}}]}